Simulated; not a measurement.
{"property": "nucleation of a metal on a surface: a small cluster, flat against heaped", "metal": "Ta", "atoms": 6, "substrate": "monolayer MoSe₂", "series": ["Ta clusters on monolayer MoSe₂, by the number of atoms", "Clusters of 6 atoms on monolayer MoSe₂, by the metal", "Clusters of 6 Ta atoms, by the substrate"], "slab": "It's one free-standing layer. Its cell has 48 atoms.", "method": "Plane-wave PAW DFT, with a dipole correction, a 2×2 k-mesh and 0.03 eV of Gaussian smearing, from which the energies are extrapolated to none. r²SCAN+rVV10 (cutoff 450 eV) chose the structures. PBEsol (420 eV) and rev-vdW-DF2 (420 eV) relaxed those again wherever they give a value, with no wider search. Each of these has its own lattice constant. HSE06+D3(BJ) (420 eV) gives single points on r²SCAN+rVV10's structures. In the DFT code each final energy had a search for lower electronic states with collinear spins, which doesn't try every magnetic order. There is no spin–orbit, zero-point or thermal term, and no vibrations were calculated. The free atom is in each method's lowest state, which needn't be the real atom's.", "search": "The learned potentials PET-MAD-S v1.6.0 and PET-OMat-S v1.0.0 (with D3) and a third one relaxed 530 random, grown and altered starts, and any that split or came within 4.3 Å of its periodic image was dropped. r²SCAN+rVV10 at 450 eV on a 1×1 k-mesh shifted off Γ began to relax 24 of their low structures, and went on with 8, of which 4 had the full settings. A potential also chose some of the relaxations' steps, but every structure here ends on DFT's own forces (at most 0.06 eV/Å, or 0.08 in the other relaxed methods).", "definitions": "A cluster is heaped if an atom sits on top of others, or stands over 1.2 Å above one and clearly further from the slab, so an upright one counts. Any other is called flat, and can be tilted, puckered or even three-dimensional. Either may be a saddle. One under which a bond of the slab has parted counts apart, as reacted. Reactions, alloying and defects weren't searched for. But for their difference, the energies are of the lower of flat and heaped, and a positive binding is a gain.", "known_errors": "This method missed our own marks against measurements. In r²SCAN+rVV10, dimers' binding on metals had a median error of 47% (0.09 eV; always guessing the measured median gives 34%), too strong in 6 of 14, with the right sign in 10 of 11 changes over 0.1 eV. Lone atoms' binding, nearly all on metals, had a median error of 26% (0.53 eV; always guessing the measured median gives 15%), too strong in 21 of 26, with the right sign in 48 of 62 changes over 0.1 eV. Whether the flat cluster of six is the lower gave the observed wetting in 50 of 59 pairs, and wrongly said 'wets' in 9 and 'does not wet' in 0, while guessing that metals alone are wetted gets 50. No nitride, silica or passivated face was among these. A search of twice the effort from another seed, on 25 random pairs of this sort, ended over 0.1 eV lower for 8 of 129 structures and as much higher for 1 (by at most 1.2 eV, or 11% of that one's binding against free atoms). It found 6 forms that the first hadn't, and missed 3. With a denser mesh (and a metal one layer thicker) or a wider sheet, the binding per atom of 12 clusters of four against free atoms moved by at most 0.09 eV (2%). Heaped less flat moved by at most 0.11 eV (10% of its mean size), but for one case whose new search missed the lowest heap, by 2.0 eV.", "doubts": ["Some of these results are doubtful; see the notes after them."], "note": "Its flat form's atoms differ in height by 1.0 Å, so that form isn't a level layer.", "energies_eV": {"heaped less flat, for the whole cluster (positive if flat is lower)": {"r²SCAN+rVV10": -3.88, "PBEsol": -3.97, "rev-vdW-DF2": -3.95, "HSE06+D3(BJ)": -3.49}, "binding per atom, against lone adatoms": {"r²SCAN+rVV10": 3.03, "HSE06+D3(BJ)": 2.94}, "binding of the last atom, against a lone adatom": {"r²SCAN+rVV10": 4.63}, "energy per atom over the bulk metal": {"r²SCAN+rVV10": 2.77, "PBEsol": 2.66, "rev-vdW-DF2": 2.58}, "binding per atom, against free atoms": {"r²SCAN+rVV10": 5.53, "PBEsol": 6.27, "rev-vdW-DF2": 5.68, "HSE06+D3(BJ)": 5.46}, "binding against two clusters, of 4 and 2 atoms": {"r²SCAN+rVV10": 6.19, "PBEsol": 6.53, "rev-vdW-DF2": 6.37, "HSE06+D3(BJ)": 5.59}, "binding against two clusters, of 3 and 3 atoms": {"r²SCAN+rVV10": 5.73, "PBEsol": 5.61, "rev-vdW-DF2": 5.74}}, "agreement_on_the_sign": {"heaped less flat, for the whole cluster (positive if flat is lower)": "all 4 methods agree", "binding per atom, against lone adatoms": "all 4 methods agree"}, "reacted_over_the_lowest_intact_in_r²SCAN+rVV10_eV": -1.91, "structures_in_r²SCAN+rVV10": {"surface_cell_ang": [[13.22, 0.0], [6.61, 11.44]], "flat": {"shape": "three-dimensional", "raised_atoms": 0, "distances_between_neighbours_ang": [2.44, 2.49, 2.49, 2.54, 2.67, 2.75, 2.76], "each_atom's_nearest_in_the_slab_ang": ["Se 2.63", "Se 2.48", "Se 2.60", "Se 2.64", "Se 2.47, Se 2.55, Se 2.62", "Se 2.54, Se 2.59, Se 2.77"], "heights_over_the_clean_slab's_highest_atom_but_H_ang": [2.61, 2.22, 2.5, 2.6, 1.64, 1.67], "largest_move_of_a_slab_atom_but_H_ang": 0.27, "bader_charge_e": 2.4, "atoms'_Hirshfeld_moments_muB": [0.4, 0.0, 0.1, 0.2, 0.7, 1.4], "moment_of_the_cell_muB": 4.0, "highest_filled_and_lowest_empty_level_on_the_mesh_from_the_vacuum_eV": [-3.98, -3.68], "binding_within_the_cluster_lifted_off_and_frozen_eV": 22.49, "binding_of_that_frozen_cluster_to_the_slab_eV": 6.83, "distance_to_its_periodic_image_ang": 7.9, "atoms_from_its_middle_ang": ["Ta 0.46 -0.56 0.40", "Ta 1.24 2.05 0.01", "Ta -1.18 1.54 0.30", "Ta -2.30 -0.68 0.39", "Ta -1.21 -2.64 -0.57", "Ta 3.00 0.30 -0.53"], "nearest_slab_atoms_ang": ["Se 0.33 -1.44 -2.07", "Se 1.62 1.40 -2.36", "Se -1.50 -4.56 -2.22", "Se 3.45 -1.69 -2.14", "Se -1.51 1.32 -2.27", "Se -3.14 -1.54 -1.96", "Se 5.07 1.27 -2.09", "Mo -1.43 -2.54 -3.81", "Se 0.16 4.14 -2.26", "Mo 3.46 0.28 -3.83"]}, "heaped": {"shape": "three-dimensional", "raised_atoms": 3, "distances_between_neighbours_ang": [2.6, 2.6, 2.6, 2.62, 2.62, 2.62, 2.62, 2.62, 2.63, 2.95, 2.95, 2.95], "each_atom's_nearest_in_the_slab_ang": ["Se 2.54, Se 2.54, Se 2.73", "Se 2.54, Se 2.54, Se 2.73", "Se 3.82", "Se 3.82", "Se 2.54, Se 2.54, Se 2.73", "Se 3.82"], "heights_over_the_clean_slab's_highest_atom_but_H_ang": [1.75, 1.75, 3.82, 3.82, 1.75, 3.82], "largest_move_of_a_slab_atom_but_H_ang": 0.11, "bader_charge_e": 1.97, "atoms'_Hirshfeld_moments_muB": [0.3, 0.3, 0.2, 0.2, 0.3, 0.2], "moment_of_the_cell_muB": 2.0, "highest_filled_and_lowest_empty_level_on_the_mesh_from_the_vacuum_eV": [-3.55, -3.17], "binding_within_the_cluster_lifted_off_and_frozen_eV": 26.83, "binding_of_that_frozen_cluster_to_the_slab_eV": 6.37, "distance_to_its_periodic_image_ang": 10.3, "atoms_from_its_middle_ang": ["Ta -1.48 0.85 -1.04", "Ta 1.48 0.85 -1.04", "Ta 1.30 -0.75 1.04", "Ta -1.30 -0.75 1.04", "Ta 0.00 -1.70 -1.04", "Ta 0.00 1.50 1.04"], "nearest_slab_atoms_ang": ["Se 0.00 2.01 -2.75", "Se 1.74 -1.01 -2.75", "Se -1.74 -1.01 -2.75", "Se 3.32 1.92 -2.74", "Se -3.32 1.92 -2.74", "Se 0.00 -3.83 -2.74"]}, "reacted": {"shape": "three-dimensional", "distances_between_neighbours_ang": [2.36, 2.44, 2.63, 2.65, 2.65, 2.75, 2.8, 2.81, 2.91, 2.93], "each_atom's_nearest_in_the_slab_ang": ["Se 4.23", "Se 2.52, Se 2.68, Se 2.84", "Se 2.51, Se 2.52, Se 2.73", "Se 2.51, Se 2.71", "Se 2.66, Se 2.73, Mo 2.74, Se 2.79", "Se 2.48"], "heights_over_the_clean_slab's_highest_atom_but_H_ang": [3.78, 1.79, 1.57, 1.68, 0.6, 3.81], "slab_bonds_parted": {"Mo–Se": 3}, "largest_move_of_a_slab_atom_but_H_ang": 3.37, "bader_charge_e": 3.02, "atoms'_Hirshfeld_moments_muB": [0.1, 0.0, 0.1, -0.1, 0.1, -0.2], "moment_of_the_cell_muB": 0.0, "highest_filled_and_lowest_empty_level_on_the_mesh_from_the_vacuum_eV": [-3.77, -3.39], "distance_to_its_periodic_image_ang": 9.8, "atoms_from_its_middle_ang": ["Ta -1.00 0.68 1.57", "Ta -0.62 -1.41 -0.41", "Ta -1.96 1.05 -0.64", "Ta 0.79 1.16 -0.52", "Ta 1.69 -1.09 -1.61", "Ta 1.10 -0.39 1.60"], "nearest_slab_atoms_ang": ["Se 1.57 -2.60 0.58", "Se -0.55 2.31 -2.30", "Se -2.31 -0.88 -2.21", "Se 2.71 2.11 -2.19", "Se 4.31 -0.73 -2.26", "Se -3.90 2.16 -2.20", "Mo 2.76 -1.68 -4.06", "Se 2.72 -3.57 -2.36", "Se -0.59 -3.63 -2.18", "Mo -0.47 -1.70 -3.79", "Mo 1.09 1.12 -3.86", "Mo -2.24 1.19 -3.86"]}}, "states_in_HSE06+D3(BJ)": {"flat": {"moment_of_the_cell_muB": 4.0, "highest_filled_and_lowest_empty_level_on_the_mesh_from_the_vacuum_eV": [-3.98]}, "heaped": {"moment_of_the_cell_muB": 2.0, "highest_filled_and_lowest_empty_level_on_the_mesh_from_the_vacuum_eV": [-3.58, -2.96]}, "clean slab": {"band_edges_from_the_vacuum_on_a_3x3_mesh_through_Gamma_eV": [-5.72, -3.81]}, "D3's_part_of_heaped_less_flat_which_can_jump_with_coordination_eV": 0.58}, "lone_adatom": {"binding_against_the_free_atom_eV": {"r²SCAN+rVV10": 2.5, "HSE06+D3(BJ)": 2.52}, "in_r²SCAN+rVV10": {"each_atom's_nearest_in_the_slab_ang": ["Se 2.49, Se 2.49, Se 2.49"], "heights_over_the_clean_slab's_highest_atom_but_H_ang": [1.56], "largest_move_of_a_slab_atom_but_H_ang": 0.14, "bader_charge_e": 0.85, "atoms'_Hirshfeld_moments_muB": [2.7], "moment_of_the_cell_muB": 5.0, "highest_filled_and_lowest_empty_level_on_the_mesh_from_the_vacuum_eV": [-4.44, -3.81]}}, "free_atom's_unpaired_electrons": {"r²SCAN+rVV10": 3.0, "PBEsol": 3.0, "rev-vdW-DF2": 3.0, "HSE06+D3(BJ)": 3.0}, "bulk_metal_cohesive_energy_eV": {"r²SCAN+rVV10": 8.31, "PBEsol": 8.93, "rev-vdW-DF2": 8.26}, "clean_slab_in_r²SCAN+rVV10": {"band_edges_from_the_vacuum_on_a_3x3_mesh_through_Gamma_eV": [-5.58, -4.01]}, "other_runs": "Those of the lone adatom, the clean slab and the other references are in this pair's record of two atoms, and each smaller cluster's in its own.", "notes_on_the_results": {"doubts": ["With 5 Ta a learned potential gave a lower structure that came too near its periodic image, such as an endless chain, so a larger cell may hold a lower and longer shape.", "With 1, 2, 3, 4, 5 and 6 Ta a reacted structure lies lower in r²SCAN+rVV10, so the intact ones that the energies use are only metastable."]}, "run_times": ["relaxations with a learned potential, and not DFT, 5 runs (54 atoms): 1 to 20 s each on one shared H100.", "search for a cluster's structures on the learned potential PET-MAD-S v1.6.0 (54 atoms): 546 s on 8 vCPUs (AMD EPYC).", "search for a cluster's structures on the learned potential PET-OMat-S v1.0.0 (54 atoms): 378 s on 8 vCPUs (AMD EPYC).", "r²SCAN+rVV10 points of a first look at a cluster, in the DFT code, 10 runs (54 atoms): 222 to 679 s each on 8 vCPUs (AMD EPYC, AMD EPYC 9755, Intel Xeon).", "r²SCAN+rVV10 points of a first look at a cluster (first steps chosen on PET-MAD-S v1.6.0, corrected to them), in the DFT code, 7 runs (54 atoms): 309 to 668 s each on 8 vCPUs (AMD EPYC, AMD EPYC 9755).", "r²SCAN+rVV10 points of a first look at a cluster (first steps chosen on PET-OMat-S v1.0.0, corrected to them), in the DFT code, 7 runs (54 atoms): 208 to 1,982 s each on 8 vCPUs (AMD EPYC, AMD EPYC 9755, Intel Xeon).", "r²SCAN+rVV10 points that relax a cluster, in the DFT code, 4 runs (54 atoms): 345 to 941 s each on 8 vCPUs (Intel Xeon).", "r²SCAN+rVV10 points that relax a cluster (first steps chosen on PET-MAD-S v1.6.0, corrected to them), in the DFT code, 2 runs (54 atoms): 316 to 466 s each on 8 vCPUs (Intel Xeon).", "r²SCAN+rVV10 points that relax a cluster (first steps chosen on PET-OMat-S v1.0.0, corrected to them), in the DFT code, 2 runs (54 atoms): 340 to 622 s each on 8 vCPUs (Intel Xeon).", "r²SCAN+rVV10 points that relax a cluster, with the search for lower states, in the DFT code, 2 runs (54 atoms): 742 to 2,802 s each on 16 vCPUs (AMD EPYC, Intel Xeon).", "r²SCAN+rVV10 points that relax a cluster, with the search for lower states (first steps chosen on PET-OMat-S v1.0.0, corrected to them), in the DFT code, 2 runs (54 atoms): 610 to 1,632 s each on 16 vCPUs (AMD EPYC).", "PBEsol points that relax a cluster, with the search for lower states, in the DFT code (54 atoms): 403 s on 16 vCPUs (Intel Xeon).", "rev-vdW-DF2 points that relax a cluster, with the search for lower states, in the DFT code (54 atoms): 292 s on 16 vCPUs (AMD EPYC).", "HSE06+D3(BJ) single point of a cluster on its slab, with the search for lower states, in the DFT code, 2 runs (54 atoms): 127 to 170 s each on one H100.", "r²SCAN+rVV10 single points of a cluster lifted off its slab, with the search for lower states, in the DFT code, 2 runs (6 atoms): 306 to 908 s each on 8 vCPUs (Intel Xeon).", "PBEsol points that relax a cluster, with the search for lower states (first steps chosen on PET-OMat-S v1.0.0, corrected to them), in the DFT code (54 atoms): 333 s on 16 vCPUs (AMD EPYC).", "rev-vdW-DF2 points that relax a cluster, with the search for lower states (first steps chosen on PET-OMat-S v1.0.0, corrected to them), in the DFT code (54 atoms): 357 s on 16 vCPUs (AMD EPYC)."]}